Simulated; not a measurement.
{"series": "Core-level shifts of the host's atoms around a guest on a site of S in zinc-blende ZnS", "what_changes": "the guest and the charge, and with them at times the shape or the kind of site", "about": "These values are gathered from the members' own records, and the series may have further members that aren't given here. A pair of members is compared in the methods that have both. The methods disagree on it if two put it in opposite orders, each by more than any stated margin, and it's otherwise too close to tell if one is within that margin. Signs are counted likewise. A percentage is null where the mean size is within the margin. Agreement between methods doesn't show that they're right.", "quantities": [{"quantity": "the Zn 2p shift of the defect's own Zn, or else of the one whose bonds it changes most, or if our count of bonds finds none, of the one within 5.5 Å that has the largest initial-state shift, against its own site in the perfect crystal (or, if it's on none, the mean of the sites), in eV", "methods_and_checks": ["Each is a ΔSCF shift in VASP, with a whole core hole, on r²SCAN's structure in a cell of 216 sites, and is positive for a higher binding energy. A small v is a vacancy. This method missed its lab check: r²SCAN's shifts of hosts' atoms were a mean 56% off those measured for the same bonds at surfaces, at interfaces and in films, mostly too large at charged defects and too small at neutral ones, and its shifts of guests were 89% off. That of Si–H in silicon had the wrong sign, and no metal's line was checked."], "members": [{"member": "Cl_S(+1)", "note": "The Zn is on or near a site of its own, 2.6 Å from the nearest part of the defect, and has 3 S at 2.28 to 2.29 Å and 1 Cl at 2.57 Å.", "r²SCAN": 0.78, "HSE06": 0.81, "PBEsol": 0.72}, {"member": "N_S(-1)", "note": "The Zn is on or near a site of its own, 2.0 Å from the nearest part of the defect, and has 1 N at 1.95 Å and 3 S at 2.42 Å.", "r²SCAN": -0.87, "HSE06": -0.89, "PBEsol": -0.82}, {"member": "P_S(+3)", "note": "The Zn is on or near a site of its own, 2.4 Å from the nearest part of the defect, and has 3 S at 2.20 to 2.61 Å and 1 P at 2.35 Å.", "r²SCAN": 1.5, "HSE06": 1.56, "PBEsol": 1.41}, {"member": "P_S(-1)", "note": "The Zn is on or near a site of its own, 2.3 Å from the nearest part of the defect, and has 1 P at 2.26 Å and 3 S at 2.37 to 2.38 Å.", "r²SCAN": -0.9, "HSE06": -0.94, "PBEsol": -0.84}], "agreement": {"margin": 0.1, "all methods": {"on_each_member's_sign": {"agree": 4, "disagree": 0}, "on_each_pair's_order": {"agree": 5, "disagree": 0, "too_close_to_tell": 1}}, "HSE06 against r²SCAN": {"on_each_member's_sign": {"agree": 4, "disagree": 0}, "on_each_pair's_order": {"agree": 5, "disagree": 0, "too_close_to_tell": 1}, "mean_difference": 0.0075, "mean_absolute_difference_as_percent_of_the_mean_size": 3.7, "mean_absolute_difference_in_changes_between_members_as_percent_of_their_mean_size": 4.0}, "PBEsol against r²SCAN": {"on_each_member's_sign": {"agree": 4, "disagree": 0}, "on_each_pair's_order": {"agree": 5, "disagree": 0, "too_close_to_tell": 1}, "mean_difference": -0.01, "mean_absolute_difference_as_percent_of_the_mean_size": 6.4, "mean_absolute_difference_in_changes_between_members_as_percent_of_their_mean_size": 6.3}}}, {"quantity": "the S 2p shift of any S that is bonded to H, or else of the defect's own S, or else of the one whose bonds it changes most, or if our count of bonds finds none, of the one within 5.5 Å that has the largest initial-state shift, against its own site in the perfect crystal (or, if it's on none, the mean of the sites), in eV", "methods_and_checks": ["Each is a ΔSCF shift in VASP, with a whole core hole, on r²SCAN's structure in a cell of 216 sites, and is positive for a higher binding energy. A small v is a vacancy. This method missed its lab check: r²SCAN's shifts of hosts' atoms were a mean 56% off those measured for the same bonds at surfaces, at interfaces and in films, mostly too large at charged defects and too small at neutral ones, and its shifts of guests were 89% off. That of Si–H in silicon had the wrong sign, and no metal's line was checked. In our tests on a few gas molecules, the frozen core of this PAW file for S made S 2p shifts about 6% larger than all-electron ΔSCF's in PySCF."], "members": [{"member": "Cl_S(+1)", "note": "The S is on or near a site of its own, 3.8 Å from the nearest part of the defect, and has 4 Zn at 2.29 to 2.36 Å. It was chosen for its initial-state shift.", "r²SCAN": 0.45, "HSE06": 0.46, "PBEsol": 0.43}, {"member": "N_S(-1)", "note": "The S is on or near a site of its own, 3.7 Å from the nearest part of the defect, and has 4 Zn at 2.32 to 2.42 Å. It was chosen for its initial-state shift.", "r²SCAN": -0.48, "HSE06": -0.48, "PBEsol": -0.45}, {"member": "P_S(+3)", "note": "The S is on or near a site of its own, 2.2 Å from the nearest part of the defect, and has 1 P at 2.17 Å and 3 Zn at 2.31 to 2.53 Å.", "r²SCAN": 2.07, "HSE06": 2.17, "PBEsol": 1.91}, {"member": "P_S(-1)", "note": "The S is on or near a site of its own, 3.8 Å from the nearest part of the defect, and has 4 Zn at 2.31 to 2.38 Å. It was chosen for its initial-state shift.", "r²SCAN": -0.47, "HSE06": -0.47, "PBEsol": -0.44}], "agreement": {"margin": 0.1, "all methods": {"on_each_member's_sign": {"agree": 4, "disagree": 0}, "on_each_pair's_order": {"agree": 5, "disagree": 0, "too_close_to_tell": 1}}, "HSE06 against r²SCAN": {"on_each_member's_sign": {"agree": 4, "disagree": 0}, "on_each_pair's_order": {"agree": 5, "disagree": 0, "too_close_to_tell": 1}, "mean_difference": 0.0275, "mean_absolute_difference_as_percent_of_the_mean_size": 3.2, "mean_absolute_difference_in_changes_between_members_as_percent_of_their_mean_size": 3.6}, "PBEsol against r²SCAN": {"on_each_member's_sign": {"agree": 4, "disagree": 0}, "on_each_pair's_order": {"agree": 5, "disagree": 0, "too_close_to_tell": 1}, "mean_difference": -0.03, "mean_absolute_difference_as_percent_of_the_mean_size": 6.9, "mean_absolute_difference_in_changes_between_members_as_percent_of_their_mean_size": 7.2}}}]}